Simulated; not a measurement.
{"material": "amorphous Si₅₄Ta₃₉Mg₇ oxide", "family": "silicate, aluminate and oxynitride glasses", "design": {"Al": 0, "Mg": 7, "Sr": 0, "La": 0, "Y": 0, "Sc": 0, "Ta": 39, "Ti": 0, "nitrogen": 0}, "nominal_atomic_percent": {"Si": 17.28, "Ta": 12.48, "Mg": 2.24, "O": 68.0}, "method": "One small cell of this glass, which a learned potential quenched from the melt. r²SCAN in the DFT code relaxed the atoms without spin, in a cell whose volume the potential had set, and HSE06 was run on the result. A gap lies between a cell's highest filled and lowest empty levels at Γ, so tail and defect states count. The formation energy is from the elements' crystals and O₂ and N₂ molecules, with no correction. The quench is many orders of magnitude faster than any real melt's, and the glass has no hydrogen or pores, so a deposited film may be denser or lighter. This composition may crystallise or unmix when it is really melted.", "check_against_measurements": "None of these values has been checked against measurements.", "atoms_in_the_cell": {"Mg": 2, "O": 55, "Si": 14, "Ta": 10}, "shows_crystalline_order": false, "formation_energy_ev_per_atom": -2.923, "r2scan_gap_ev": 3.79, "hse06_gap_ev": 4.897, "relaxation": {"converged": true, "steps": 9, "energy_change_ev": -0.232, "largest_force_left_ev_per_angstrom": 0.021}, "structure_from_the_learned_potential": {"cubic_cell_side_angstrom": 10.764, "positions_angstrom": {"Mg": [[5.35, 6.505, 1.616], [10.481, 9.763, 6.682]], "O": [[6.622, 3.465, 10.011], [1.379, 3.177, 0.03], [4.846, 5.246, 0.269], [1.922, 2.617, 5.108], [2.297, 5.102, 4.29], [10.357, 10.284, 2.125], [2.716, 9.632, 10.153], [0.817, 3.437, 2.839], [5.564, 4.121, 4.042], [4.058, 2.754, 10.385], [3.256, 7.197, 9.213], [5.051, 5.487, 7.827], [7.496, 4.594, 7.781], [0.736, 9.315, 8.271], [3.378, 3.093, 2.941], [9.566, 6.801, 8.508], [0.65, 5.818, 9.945], [10.282, 9.56, 4.735], [10.025, 4.189, 8.265], [3.834, 8.667, 5.123], [2.207, 1.445, 9.037], [6.99, 5.955, 2.535], [5.457, 10.361, 1.886], [0.126, 5.66, 1.609], [2.711, 4.054, 8.604], [1.09, 7.478, 4.102], [3.385, 6.432, 6.21], [1.302, 0.374, 6.561], [9.54, 2.355, 1.699], [6.702, 5.798, 5.63], [8.147, 1.638, 8.639], [4.641, 8.241, 0.495], [5.395, 1.564, 3.631], [1.523, 0.296, 3.912], [7.704, 0.687, 2.701], [7.11, 7.228, 7.708], [8.096, 3.226, 3.724], [9.82, 1.25, 4.077], [6.147, 10.078, 4.497], [3.735, 9.8, 7.597], [9.168, 5.781, 4.323], [8.676, 9.35, 7.914], [10.209, 7.92, 0.379], [8.643, 10.266, 10.412], [6.031, 10.187, 10.003], [3.69, 0.715, 5.485], [5.682, 3.08, 1.603], [7.174, 8.596, 1.053], [9.239, 4.066, 10.68], [2.029, 7.445, 0.75], [1.185, 5.945, 7.467], [6.294, 10.445, 7.261], [9.377, 7.767, 6.141], [4.092, 6.872, 3.032], [9.027, 8.148, 2.858]], "Si": [[2.092, 1.014, 5.287], [3.147, 8.129, 10.544], [4.986, 3.001, 3.057], [6.512, 5.761, 7.233], [5.827, 9.401, 0.646], [6.189, 0.259, 3.18], [8.645, 7.731, 7.591], [10.708, 10.71, 3.663], [5.281, 3.724, 0.153], [0.575, 6.753, 0.491], [10.719, 5.639, 8.472], [2.101, 3.595, 3.811], [8.76, 1.922, 3.043], [2.597, 2.869, 9.717]], "Ta": [[4.794, 10.038, 5.939], [2.945, 6.927, 4.415], [2.194, 10.39, 8.456], [9.076, 9.182, 1.146], [10.746, 3.766, 1.146], [7.466, 10.626, 8.784], [9.969, 7.493, 4.308], [8.304, 3.52, 9.107], [7.341, 4.996, 4.002], [3.12, 5.816, 7.95]]}}, "structure_relaxed_by_dft": {"cubic_cell_side_angstrom": 10.764, "positions_angstrom": {"Mg": [[5.32, 6.499, 1.639], [10.53, 9.777, 6.668]], "O": [[6.635, 3.485, 9.993], [1.374, 3.195, 0.042], [4.871, 5.279, 0.257], [2.004, 2.573, 5.074], [2.222, 5.063, 4.25], [10.314, 10.291, 2.119], [2.761, 9.654, 10.161], [0.808, 3.378, 2.813], [5.537, 4.12, 4.065], [4.062, 2.79, 10.402], [3.236, 7.249, 9.171], [5.084, 5.548, 7.957], [7.522, 4.631, 7.79], [0.73, 9.376, 8.295], [3.377, 3.141, 2.865], [9.578, 6.787, 8.497], [0.671, 5.808, 9.924], [10.271, 9.579, 4.723], [10.028, 4.195, 8.26], [3.867, 8.546, 5.181], [2.188, 1.487, 9.046], [6.937, 5.97, 2.611], [5.454, 10.352, 1.88], [0.163, 5.643, 1.608], [2.711, 4.077, 8.629], [1.076, 7.456, 4.123], [3.455, 6.247, 6.184], [1.358, 0.366, 6.556], [9.513, 2.349, 1.672], [6.638, 5.842, 5.674], [8.157, 1.624, 8.631], [4.656, 8.223, 0.504], [5.342, 1.579, 3.593], [1.491, 0.288, 3.889], [7.673, 0.724, 2.717], [7.128, 7.271, 7.731], [8.089, 3.267, 3.696], [9.813, 1.281, 4.055], [6.106, 10.105, 4.49], [3.699, 9.825, 7.571], [9.142, 5.816, 4.357], [8.707, 9.365, 7.95], [10.235, 7.904, 0.358], [8.657, 10.233, 10.42], [6.055, 10.19, 10.015], [3.696, 0.592, 5.395], [5.714, 3.149, 1.598], [7.192, 8.585, 1.059], [9.23, 4.085, 10.66], [2.047, 7.439, 0.729], [1.207, 5.983, 7.458], [6.297, 10.412, 7.302], [9.395, 7.808, 6.163], [4.006, 6.808, 3.046], [9.048, 8.116, 2.853]], "Si": [[2.103, 0.969, 5.248], [3.161, 8.139, 10.529], [4.978, 3.033, 3.027], [6.517, 5.799, 7.283], [5.845, 9.389, 0.652], [6.162, 0.283, 3.173], [8.667, 7.749, 7.604], [10.679, 10.728, 3.654], [5.295, 3.763, 0.147], [0.598, 6.728, 0.479], [10.742, 5.636, 8.447], [2.098, 3.546, 3.769], [8.737, 1.951, 3.035], [2.602, 2.89, 9.735]], "Ta": [[4.784, 9.949, 5.931], [2.899, 6.836, 4.444], [2.194, 10.424, 8.476], [9.098, 9.159, 1.139], [10.727, 3.753, 1.142], [7.464, 10.619, 8.783], [9.952, 7.491, 4.327], [8.315, 3.526, 9.1], [7.284, 5.002, 4.061], [3.141, 5.803, 7.96]]}}, "run_times": ["a learned potential's quench at 7 K/ps in LAMMPS, 4 melts to a run, 4 runs (400 atoms): 3,526 to 3,594 s each on 4 vCPUs (AMD EPYC).", "a learned potential's quench of 6 small cells in LAMMPS (81 atoms): 170 s on 4 vCPUs (AMD EPYC).", "r²SCAN relaxation, 6 runs (79 to 81 atoms): 46 to 164 s each on 16 vCPUs (AMD EPYC, Intel Xeon).", "r²SCAN single point, 6 runs (79 to 81 atoms): 7 to 13 s each on 16 vCPUs (AMD EPYC).", "HSE06 single point, 6 runs (79 to 81 atoms): 20 to 25 s each on 16 vCPUs (AMD EPYC)."]}